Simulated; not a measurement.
{"material": "P4/nmm ZrSiS(001) on Pna2₁ CdP₂(100)", "family": "metals on semiconductors and insulators", "design": {"substrate": "CdP2", "film": "ZrSiS", "fit": 1}, "method": "One abrupt interface between two stoichiometric slabs in vacuum, at 0 K, with the film strained to the substrate. Indices are on the axes of each space group's standard setting. Each crystal was relaxed beforehand in r²SCAN+rVV10 in VASP. The learned potential PET-MAD ranked its faces and endings, and with D3 chose the arrangement, and but for magnetic metals and some other magnets set the film's thinning and inner displacements and each slab's far face, which DFT holds as they are. r²SCAN+rVV10 in our DFT code (PAW, 480 eV, dipole correction) relaxed up to 6 Å on each side of the interface, and the same atoms of each slab alone, for up to three pairs of endings. The values are those of the pair with the highest work of separation less the cost of its two cuts, which is the potential's less what the bare slabs gain in DFT. Band edges are those of the unstrained bulk crystals in HSE06, plus any spin–orbit shift from r²SCAN in VASP, lined up by the atoms' potentials in each slab's middle, and followed to the interface along any field there.", "check_against_measurements": {"summary": "The barriers were compared with published measurements on 249 pairs, whatever face was measured and with a pair's two barriers related by its measured gap, and were 0.45 eV off for electrons and 0.53 for holes (root mean square), with the largest misses on wide gaps. Their differences between two substrates under one metal beat predicting none, though for electrons only narrowly without the gaps of over 5 eV, but those between two metals on one substrate didn't: they were 0.44 eV off against 0.38, though 70% of those measured at 0.2 eV or more had the right sign. The works were compared with those of 62 pairs, mostly from liquid drops on ceramics or glass and then raised by 28% (the median by which the solid metals' calculated surface energies exceed their liquids' measured surface tensions), and were 0.76 J/m² too high on average, most of all on nitrides, SiC and diamond, and their differences were worse than predicting none (1.04 against 0.54 J/m²). The dipole is unchecked. Where two metals' barriers were calculated to differ by 0.65 eV or more, the measured difference was typically a third of that, so a ranking of metals is the calculation's, and may not hold in real contacts. The 25 electron barriers that were calculated at 0.6 eV or less, with 1.5 eV or more for holes, were 0.5 eV too low on average. About a fifth of the library was added after this comparison: most of its magnets, ordered alloys and semimetals, every crystal of over 24 atoms, and those with Pr, Nd or a noble gas. Eleven electron barriers with those metals, seven of them Cr's, were then 0.77 eV off, or 0.43 without Cr on BN, which was 2.2 eV too low. Three more were stopped unfinished.", "properties": {"electron barrier": {"bar": "missed, with an error in a change of substrate of 0.63 eV, against a bar of 0.40 and 1.31 for predicting no change", "least_change_taken_as_resolved": "0.65 eV"}, "hole barrier": {"bar": "missed, with an error in a change of substrate of 0.80 eV, against a bar of 0.40 and 1.71 for predicting no change", "least_change_taken_as_resolved": "0.8 eV"}}, "failed": {"a barrier's change between two metals on one substrate": "an error of 0.44 eV, against a bar of 0.40 and 0.38 for predicting no change", "work of separation": "an error in a change of 1.04 J/m², against a bar of 0.45 and 0.54 for predicting no change"}}, "known_limit": "Against measurements of liquid metals on crystals with a gap, this method's works of separation did worse than predicting no change. They are those of ideal, clean faces, and can be many times the measured ones, above all on diamond, SiC and nitrides.", "warnings": ["Nothing tests how far the two crystals would react in time, or whether this interface could be grown. Other faces, endings or oxygen contents can give very different values."], "caution": "Some of these results are doubtful; see the notes after them.", "substrate": {"formula": "CdP2", "space_group": "Pna2_1", "lattice_lengths_A": [9.919, 5.402, 5.17], "face": "(100)", "cells_in_the_ending": 1, "outer_planes_before_relaxing": "Cd, P at 0.3 Å, P₂ at 1.5 Å, P at 2.7 Å", "on_the_relaxed_bare_face": "each element's outermost atom lies at a depth of 0.0 Å for P and 0.3 Å for Cd", "hse06_gap_eV": 2.12, "r2scan_rvv10_gap_without_spin_orbit_coupling_eV": 1.6, "spin_orbit_coupling_included": true, "bare_ionisation_energy_eV": 5.06, "bare_electron_affinity_eV": 2.94}, "film": {"formula": "ZrSiS", "space_group": "P4/nmm", "lattice_lengths_A": [3.544, 3.544, 8.116], "face": "(001)", "cells_in_the_ending": 1, "outer_planes_before_relaxing": "S, Zr at 0.9 Å", "on_the_relaxed_bare_face": "each element's outermost atom lies at a depth of 0.0 Å for S, 1.0 Å for Zr and 3.1 Å for Si", "note": "The lattice lengths are the unstrained crystal's, and the bare levels the strained film's.", "bare_work_function_eV": 4.78}, "fit": "9 cells of ZrSiS(001) on 4 of CdP₂(100), with [010] along [001], in 111.7 Å² and 204 atoms; the film is strained by +1.6% and −2.7% in the plane and +0.7% along its normal", "values": {"electron_barrier_eV": 1.68, "hole_barrier_eV": 0.44, "work_of_separation_J_per_m2": 0.4, "shortest_distance_across_A": 2.83, "interface_dipole_eV": 0.16}, "standard_errors": {}, "definitions": {"electron_barrier_eV": "The substrate's conduction edge less the Fermi level.", "hole_barrier_eV": "The Fermi level less the substrate's valence edge.", "work_of_separation_J_per_m2": "The energy to part the interface into two relaxed slabs, with the film still strained.", "shortest_distance_across_A": "The shortest distance between an atom of the substrate and one of the film.", "interface_dipole_eV": "How far joining raises the film's levels against the substrate's, from where a common vacuum level puts them."}, "search": ["the learned potential PET-MAD, with D3's dispersion, relaxed 32 placings, and has a work of separation of 0.48 J/m² for this one", "CdP₂ ends, before relaxing and in one cell of its face, in Cd, P at 0.3 Å, P₂ at 1.5 Å, P at 2.7 Å", "ZrSiS ends, before relaxing and in one cell of its face, in S, Zr at 0.9 Å"], "other_endings": [], "bonding": "shortest distance across 2.83 Å (S–Cd, the film's atom first); contacts within 1.17 times their covalent radii and 0.7 Å of both atoms' shortest: S–Cd 3.6 per nm² at 2.83–2.84 Å", "structure": {"cell_A": [[10.34, 0.0, 0.0], [0.0, 10.805, 0.0], [0.0, 0.0, 48.0]], "symbols": "Cd P P P P Cd Cd P P P P Cd Cd P P P P Cd Cd P P P P Cd Cd P P P P Cd Cd P P P P Cd Cd P P P P Cd Cd P P P P Cd Cd P P P P Cd Cd P P P P Cd Cd P P P P Cd Cd P P P P Cd Cd P P P P Cd Cd P P P P Cd Cd P P P P Cd Cd P P P P Cd S Zr Si Si Zr S S Zr Si Si Zr S S Zr Si Si Zr S S Zr Si Si Zr S S Zr Si Si Zr S S Zr Si Si Zr S S Zr Si Si Zr S S Zr Si Si Zr S S Zr Si Si Zr S S Zr Si Si Zr S S Zr Si Si Zr S S Zr Si Si Zr S S Zr Si Si Zr S S Zr Si Si Zr S S Zr Si Si Zr S S Zr Si Si Zr S S Zr Si Si Zr S S Zr Si Si Zr S", "substrate_atoms": 96, "positions_from_the_learned_potential_A": [[2.79, 0.64, 7.01], [4.52, 2.5, 6.72], [3.41, 3.84, 8.02], [0.71, 1.5, 8.17], [1.79, 3.02, 9.28], [0.01, 4.85, 9.62], [2.59, 2.16, 11.51], [4.38, 0.32, 11.84], [3.36, 4.18, 12.97], [0.77, 1.23, 13.09], [1.79, 5.08, 14.22], [0.0, 3.24, 14.55], [2.59, 0.54, 16.47], [4.38, 2.38, 16.8], [3.36, 3.93, 17.93], [0.77, 1.48, 18.05], [1.79, 3.02, 19.18], [0.0, 4.86, 19.51], [2.64, 2.16, 21.41], [4.37, 0.28, 21.75], [3.35, 4.15, 22.92], [0.81, 1.18, 22.92], [1.77, 5.03, 24.17], [10.31, 3.15, 24.3], [2.79, 6.05, 7.01], [4.52, 7.9, 6.72], [3.41, 9.24, 8.02], [0.71, 6.9, 8.17], [1.79, 8.42, 9.28], [0.01, 10.25, 9.62], [2.59, 7.56, 11.51], [4.38, 5.72, 11.84], [3.36, 9.58, 12.97], [0.77, 6.63, 13.09], [1.79, 10.49, 14.22], [0.0, 8.64, 14.55], [2.59, 5.94, 16.47], [4.38, 7.79, 16.8], [3.36, 9.33, 17.93], [0.77, 6.88, 18.05], [1.79, 8.42, 19.18], [0.0, 10.26, 19.51], [2.59, 7.57, 21.47], [4.37, 5.7, 21.79], [3.35, 9.58, 22.94], [0.78, 6.56, 23.04], [1.82, 10.59, 24.19], [0.04, 8.73, 24.28], [7.96, 0.64, 7.01], [9.69, 2.5, 6.72], [8.58, 3.84, 8.02], [5.88, 1.5, 8.17], [6.96, 3.02, 9.28], [5.18, 4.85, 9.62], [7.76, 2.16, 11.51], [9.55, 0.32, 11.84], [8.53, 4.18, 12.97], [5.94, 1.23, 13.09], [6.96, 5.08, 14.22], [5.17, 3.24, 14.55], [7.76, 0.54, 16.47], [9.55, 2.38, 16.8], [8.53, 3.93, 17.93], [5.94, 1.48, 18.05], [6.96, 3.02, 19.18], [5.17, 4.86, 19.51], [7.78, 2.16, 21.37], [9.54, 0.34, 21.67], [8.5, 4.18, 22.78], [6.0, 1.19, 22.93], [7.11, 5.1, 24.19], [5.36, 3.21, 24.32], [7.96, 6.05, 7.01], [9.69, 7.9, 6.72], [8.58, 9.24, 8.02], [5.88, 6.9, 8.17], [6.96, 8.42, 9.28], [5.18, 10.25, 9.62], [7.76, 7.56, 11.51], [9.55, 5.72, 11.84], [8.53, 9.58, 12.97], [5.94, 6.63, 13.09], [6.96, 10.49, 14.22], [5.17, 8.64, 14.55], [7.76, 5.94, 16.47], [9.55, 7.79, 16.8], [8.53, 9.33, 17.93], [5.94, 6.88, 18.05], [6.96, 8.42, 19.18], [5.17, 10.26, 19.51], [7.71, 7.55, 21.44], [9.52, 5.74, 21.71], [8.51, 9.61, 22.78], [5.97, 6.56, 23.07], [7.15, 10.64, 24.15], [5.38, 8.76, 24.32], [4.28, 7.62, 41.28], [6.0, 9.42, 40.31], [4.27, 9.42, 38.14], [6.0, 7.62, 38.16], [4.28, 7.62, 35.98], [6.0, 9.42, 35.09], [4.27, 7.62, 33.08], [6.0, 9.42, 32.19], [4.27, 9.42, 30.03], [6.0, 7.62, 30.05], [4.25, 7.59, 27.94], [5.94, 9.34, 26.93], [7.72, 7.62, 41.28], [9.45, 9.42, 40.31], [7.72, 9.42, 38.14], [9.45, 7.62, 38.16], [7.72, 7.62, 35.98], [9.45, 9.42, 35.09], [7.72, 7.62, 33.08], [9.44, 9.42, 32.19], [7.72, 9.42, 29.98], [9.44, 7.62, 30.04], [7.73, 7.58, 27.87], [9.47, 9.36, 26.82], [0.83, 7.62, 41.28], [2.55, 9.42, 40.31], [0.83, 9.42, 38.14], [2.55, 7.62, 38.16], [0.83, 7.62, 35.98], [2.55, 9.42, 35.09], [0.83, 7.62, 33.08], [2.55, 9.42, 32.19], [0.82, 9.42, 30.01], [2.54, 7.62, 30.07], [0.84, 7.6, 27.9], [2.58, 9.37, 26.95], [4.28, 4.02, 41.28], [6.0, 5.82, 40.31], [4.27, 5.81, 38.14], [6.0, 4.02, 38.16], [4.28, 4.01, 35.98], [6.0, 5.81, 35.09], [4.27, 4.01, 33.08], [6.0, 5.81, 32.19], [4.27, 5.81, 30.05], [6.0, 4.01, 30.03], [4.26, 4.03, 27.9], [5.96, 5.85, 26.95], [7.72, 4.02, 41.28], [9.45, 5.82, 40.31], [7.72, 5.81, 38.14], [9.45, 4.02, 38.16], [7.72, 4.01, 35.98], [9.45, 5.81, 35.09], [7.72, 4.01, 33.08], [9.44, 5.81, 32.19], [7.72, 5.81, 30.02], [9.44, 4.01, 30.02], [7.72, 4.05, 27.84], [9.47, 5.82, 26.87], [0.83, 4.02, 41.28], [2.55, 5.82, 40.31], [0.83, 5.81, 38.14], [2.55, 4.02, 38.16], [0.83, 4.01, 35.98], [2.55, 5.81, 35.09], [0.83, 4.01, 33.08], [2.55, 5.81, 32.19], [0.82, 5.81, 30.03], [2.55, 4.01, 30.05], [0.84, 4.03, 27.87], [2.57, 5.84, 26.99], [4.28, 0.41, 41.28], [6.0, 2.22, 40.31], [4.27, 2.21, 38.14], [6.0, 0.41, 38.16], [4.28, 0.41, 35.98], [6.0, 2.21, 35.09], [4.27, 0.41, 33.08], [6.0, 2.21, 32.19], [4.27, 2.21, 30.02], [6.0, 0.41, 30.0], [4.25, 0.42, 27.87], [5.96, 2.25, 26.83], [7.72, 0.41, 41.28], [9.45, 2.22, 40.31], [7.72, 2.21, 38.14], [9.45, 0.41, 38.16], [7.72, 0.41, 35.98], [9.45, 2.21, 35.09], [7.72, 0.41, 33.08], [9.44, 2.21, 32.19], [7.72, 2.21, 29.97], [9.44, 0.41, 29.98], [7.72, 0.41, 27.77], [9.47, 2.26, 26.77], [0.83, 0.41, 41.28], [2.55, 2.22, 40.31], [0.83, 2.21, 38.14], [2.55, 0.41, 38.16], [0.83, 0.41, 35.98], [2.55, 2.21, 35.09], [0.83, 0.41, 33.08], [2.55, 2.21, 32.19], [0.82, 2.21, 30.0], [2.55, 0.42, 30.03], [0.85, 0.42, 27.83], [2.56, 2.25, 26.86]], "relaxed_positions_A": [[2.79, 0.64, 7.01], [4.52, 2.5, 6.72], [3.41, 3.84, 8.02], [0.71, 1.5, 8.17], [1.79, 3.02, 9.28], [0.01, 4.85, 9.62], [2.59, 2.16, 11.51], [4.38, 0.32, 11.84], [3.36, 4.18, 12.97], [0.77, 1.23, 13.09], [1.79, 5.08, 14.22], [0.0, 3.24, 14.55], [2.59, 0.54, 16.47], [4.38, 2.38, 16.8], [3.36, 3.93, 17.93], [0.77, 1.48, 18.05], [1.79, 3.02, 19.18], [0.0, 4.86, 19.51], [2.64, 2.14, 21.41], [4.38, 0.26, 21.8], [3.3, 4.15, 22.93], [0.78, 1.2, 22.92], [1.76, 5.09, 24.21], [10.32, 3.2, 24.25], [2.79, 6.05, 7.01], [4.52, 7.9, 6.72], [3.41, 9.24, 8.02], [0.71, 6.9, 8.17], [1.79, 8.42, 9.28], [0.01, 10.25, 9.62], [2.59, 7.56, 11.51], [4.38, 5.72, 11.84], [3.36, 9.58, 12.97], [0.77, 6.63, 13.09], [1.79, 10.49, 14.22], [0.0, 8.64, 14.55], [2.59, 5.94, 16.47], [4.38, 7.79, 16.8], [3.36, 9.33, 17.93], [0.77, 6.88, 18.05], [1.79, 8.42, 19.18], [0.0, 10.26, 19.51], [2.58, 7.57, 21.48], [4.35, 5.69, 21.81], [3.3, 9.6, 22.99], [0.75, 6.57, 23.03], [1.77, 10.63, 24.25], [0.04, 8.72, 24.22], [7.96, 0.64, 7.01], [9.69, 2.5, 6.72], [8.58, 3.84, 8.02], [5.88, 1.5, 8.17], [6.96, 3.02, 9.28], [5.18, 4.85, 9.62], [7.76, 2.16, 11.51], [9.55, 0.32, 11.84], [8.53, 4.18, 12.97], [5.94, 1.23, 13.09], [6.96, 5.08, 14.22], [5.17, 3.24, 14.55], [7.76, 0.54, 16.47], [9.55, 2.38, 16.8], [8.53, 3.93, 17.93], [5.94, 1.48, 18.05], [6.96, 3.02, 19.18], [5.17, 4.86, 19.51], [7.76, 2.14, 21.38], [9.53, 0.33, 21.69], [8.46, 4.19, 22.79], [5.98, 1.21, 22.98], [7.12, 5.15, 24.23], [5.33, 3.28, 24.29], [7.96, 6.05, 7.01], [9.69, 7.9, 6.72], [8.58, 9.24, 8.02], [5.88, 6.9, 8.17], [6.96, 8.42, 9.28], [5.18, 10.25, 9.62], [7.76, 7.56, 11.51], [9.55, 5.72, 11.84], [8.53, 9.58, 12.97], [5.94, 6.63, 13.09], [6.96, 10.49, 14.22], [5.17, 8.64, 14.55], [7.76, 5.94, 16.47], [9.55, 7.79, 16.8], [8.53, 9.33, 17.93], [5.94, 6.88, 18.05], [6.96, 8.42, 19.18], [5.17, 10.26, 19.51], [7.69, 7.55, 21.44], [9.5, 5.74, 21.71], [8.47, 9.63, 22.82], [5.95, 6.57, 23.09], [7.13, 10.65, 24.22], [5.36, 8.77, 24.27], [4.29, 7.62, 41.31], [6.01, 9.42, 40.35], [4.29, 9.42, 38.17], [6.01, 7.62, 38.19], [4.29, 7.62, 36.02], [6.01, 9.42, 35.12], [4.29, 7.62, 33.12], [6.01, 9.42, 32.23], [4.29, 9.43, 30.06], [6.02, 7.62, 30.08], [4.28, 7.6, 27.96], [5.95, 9.36, 26.97], [7.74, 7.62, 41.31], [9.46, 9.42, 40.35], [7.73, 9.42, 38.17], [9.46, 7.62, 38.19], [7.73, 7.62, 36.02], [9.46, 9.42, 35.12], [7.73, 7.62, 33.12], [9.46, 9.42, 32.23], [7.74, 9.43, 30.01], [9.46, 7.62, 30.05], [7.73, 7.59, 27.88], [9.47, 9.37, 26.83], [0.84, 7.62, 41.31], [2.57, 9.42, 40.35], [0.84, 9.42, 38.17], [2.56, 7.62, 38.19], [0.84, 7.62, 36.02], [2.56, 9.42, 35.12], [0.84, 7.62, 33.12], [2.56, 9.42, 32.23], [0.84, 9.43, 30.02], [2.56, 7.62, 30.09], [0.85, 7.6, 27.9], [2.6, 9.37, 26.98], [4.29, 4.02, 41.31], [6.01, 5.82, 40.35], [4.29, 5.82, 38.17], [6.01, 4.02, 38.19], [4.29, 4.02, 36.02], [6.01, 5.82, 35.12], [4.29, 4.02, 33.12], [6.01, 5.82, 32.23], [4.29, 5.81, 30.07], [6.02, 4.02, 30.05], [4.28, 4.04, 27.91], [5.97, 5.85, 26.99], [7.74, 4.02, 41.31], [9.46, 5.82, 40.35], [7.73, 5.82, 38.17], [9.46, 4.02, 38.19], [7.73, 4.02, 36.02], [9.46, 5.82, 35.12], [7.73, 4.02, 33.12], [9.46, 5.82, 32.23], [7.74, 5.81, 30.04], [9.46, 4.01, 30.04], [7.73, 4.05, 27.85], [9.48, 5.83, 26.9], [0.84, 4.02, 41.31], [2.57, 5.82, 40.35], [0.84, 5.82, 38.17], [2.56, 4.02, 38.19], [0.84, 4.02, 36.02], [2.56, 5.82, 35.12], [0.84, 4.02, 33.12], [2.56, 5.82, 32.23], [0.84, 5.82, 30.04], [2.56, 4.02, 30.07], [0.86, 4.04, 27.87], [2.6, 5.84, 27.02], [4.29, 0.42, 41.31], [6.01, 2.22, 40.35], [4.29, 2.22, 38.17], [6.01, 0.42, 38.19], [4.29, 0.42, 36.02], [6.01, 2.22, 35.12], [4.29, 0.42, 33.12], [6.01, 2.22, 32.23], [4.29, 2.21, 30.04], [6.02, 0.42, 30.02], [4.27, 0.42, 27.88], [5.97, 2.26, 26.85], [7.74, 0.42, 41.31], [9.46, 2.22, 40.35], [7.73, 2.22, 38.17], [9.46, 0.42, 38.19], [7.73, 0.42, 36.02], [9.46, 2.22, 35.12], [7.73, 0.42, 33.12], [9.46, 2.22, 32.23], [7.74, 2.21, 29.99], [9.45, 0.42, 30.0], [7.72, 0.41, 27.77], [9.48, 2.27, 26.78], [0.84, 0.42, 41.31], [2.57, 2.22, 40.35], [0.84, 2.22, 38.17], [2.56, 0.42, 38.19], [0.84, 0.42, 36.02], [2.56, 2.22, 35.12], [0.84, 0.42, 33.12], [2.56, 2.22, 32.23], [0.83, 2.21, 30.01], [2.56, 0.42, 30.04], [0.87, 0.42, 27.82], [2.59, 2.25, 26.89]], "largest_force_eV_per_A": 0.019}, "notes_on_the_results": {"warnings": ["ZrSiS has few states at its Fermi level, which its faces, strain or doping can therefore move, and it's calculated without spin–orbit coupling."]}, "run_times": ["structure search with the learned potential PET-MAD and D3 (204 atoms): 354 s on 16 vCPUs (AMD EPYC).", "r²SCAN+rVV10 potentials and edges of a bulk crystal in our DFT code (12 atoms): 7 s on 16 vCPUs (AMD EPYC).", "HSE06 band edges of a bulk crystal in our DFT code (12 atoms): 13 s on 16 vCPUs (AMD EPYC).", "r²SCAN+rVV10 relaxation of a slab in our DFT code, 3 runs (96 to 204 atoms): 51 to 516 s each on 16 vCPUs (AMD EPYC, Intel Xeon).", "r²SCAN+rVV10 single point of a slab in our DFT code (204 atoms): 379 s on 60 vCPUs (Intel Xeon).", "r²SCAN+rVV10 single point of a slab in our DFT code, 2 runs (96 to 108 atoms): 220 to 248 s each on 16 vCPUs (Intel Xeon)."]}